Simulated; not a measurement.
{"formula": "Rb5CuP2", "space_group": "P6_3/mmc", "property": "band gap", "method": {"name": "HSE06, without phonons or spin–orbit coupling, but for the values that name the coupling", "program": "dft", "known_error": "In our tests on 80 compounds of Cu or Ag, HSE06 missed the measured gap by 0.35 eV on average, and was usually too narrow."}, "values": {"band_gap_eV": 0.8, "gap_type": "indirect", "valence_top_at": "M", "conduction_bottom_at": "Γ", "least_direct_gap_eV": 1.03, "least_direct_gap_at": "Γ", "band_gap_with_spin_orbit_eV": 0.81}, "structure": {"cell": {"a": 5.849, "c": 18.6}, "sites": [["Rb", "2c", "1/3", "2/3", 0.25], ["Rb", "4e", 0, 0, 0.1482], ["Rb", "4f", "1/3", "2/3", 0.0497], ["Cu", "2d", "1/3", "2/3", 0.75], ["P", "4f", "1/3", "2/3", 0.631]], "relaxed_in": "r²SCAN+rVV10", "starting_structure": "a guess, made by putting other elements into another crystal's structure, and relaxing or resizing it with learned potentials"}, "ground_state": {"method": "r²SCAN+rVV10", "program": "dft", "energy_above_hull_meV_per_atom": 0, "band_gap_eV": 0.35, "magnetic_order": "none"}, "notes_on_the_results": {"notes": ["The gap with spin–orbit coupling is HSE06's, plus the 0.01 eV that the coupling adds to the gap in r²SCAN on this structure."]}, "run_times": {"this_property": ["HSE06 single point with band energies (16 atoms, 50 k-points, bands at 4 k-points): 37 s on 32 vCPUs (Intel Xeon).", "r²SCAN single point, 2 runs (16 atoms): 9 s (32 k-points) and 24 s (98 k-points) on 4 vCPUs (Intel Xeon).", "r²SCAN single point with band energies (16 atoms, 54 k-points, bands at 45 k-points): 17 s on 16 vCPUs (Intel Xeon).", "r²SCAN single point with band energies, 2 runs (16 atoms, 54 k-points): 24 s (bands at 10 k-points) and 30 s (bands at 18 k-points) on 4 vCPUs (Intel Xeon).", "r²SCAN+SOC single point with band energies (16 atoms, 50 k-points, with a search for the band edges over many further k-points): 30 s on 16 vCPUs (Intel Xeon).", "Together these used 38 vCPU-minutes.", "Of these, the runs added for a study of the band edges with spin–orbit coupling (methods run: r²SCAN, r²SCAN+SOC) used 18 vCPU-minutes.", "A calculation may also rest on runs that weren't added for it."]}}